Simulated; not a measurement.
{"series": "Guests on sites of Al at the antiphase boundary on (1 1 1), with a shift of 1/2[1 -1 0] in L1₂ Al3Sc", "what_changes": "the guest", "about": "These values are gathered from the members' own records, and the series may have further members that aren't given here. A pair of members is compared in the methods that have both. The methods disagree on it if two put it in opposite orders, each by more than any stated margin, and it's otherwise too close to tell if one is within that margin. Signs are counted likewise. A percentage is null where the mean size is within the margin. Agreement between methods doesn't show that they're right.", "quantities": [{"quantity": "the segregation energy on the site nearest the fault's middle, in eV", "methods_and_checks": ["Each energy is against a site far from the fault, and is negative where the fault binds the guest. r²SCAN relaxed a member in VASP 6.6.1, with plane waves and PAW, and any other functional is a single point on that structure, scaled to its own volume but for HSE06 and TASK. These segregation energies haven't been checked against measurements. Any checks and tests that are quoted were made in another program, our DFT code, on like cells. On six nonmagnetic solutes in metals, the two programs' segregation energies differed on average by 0.005 eV (6%) in r²SCAN, and 0.006 (9%) in PBEsol and RPBE."], "members": [{"member": "a vacancy of Al", "r2SCAN": 0.277, "PBEsol": 0.288, "RPBE": 0.293}, {"member": "Mg on a site of Al", "r2SCAN": 0.093, "PBEsol": 0.085, "RPBE": 0.079}, {"member": "Si on a site of Al", "r2SCAN": -0.143, "PBEsol": -0.131, "RPBE": -0.127}, {"member": "Sc on a site of Al", "r2SCAN": -0.26, "PBEsol": -0.242, "RPBE": -0.236}, {"member": "Ni on a site of Al", "r2SCAN": 0.26, "PBEsol": 0.277, "RPBE": 0.277}, {"member": "Cu on a site of Al", "r2SCAN": 0.26, "PBEsol": 0.265, "RPBE": 0.258}, {"member": "Ga on a site of Al", "r2SCAN": 0.005, "PBEsol": 0.004, "RPBE": -0.006}, {"member": "Ge on a site of Al", "r2SCAN": -0.191, "PBEsol": -0.182, "RPBE": -0.186}, {"member": "Nb on a site of Al", "r2SCAN": -0.164, "PBEsol": -0.146, "RPBE": -0.119}, {"member": "Mo on a site of Al", "r2SCAN": -0.038, "PBEsol": -0.031, "RPBE": 0.001}, {"member": "Ru on a site of Al", "r2SCAN": 0.073, "PBEsol": 0.097, "RPBE": 0.128}, {"member": "Pd on a site of Al", "r2SCAN": 0.23, "PBEsol": 0.241, "RPBE": 0.243}, {"member": "Ta on a site of Al", "r2SCAN": -0.196, "PBEsol": -0.174, "RPBE": -0.155}, {"member": "W on a site of Al", "r2SCAN": -0.049, "PBEsol": -0.044, "RPBE": -0.016}], "agreement": {"margin": 0.01, "all methods": {"on_each_member's_sign": {"agree": 12, "disagree": 0, "too_close_to_tell": 2}, "on_each_pair's_order": {"agree": 85, "disagree": 1, "too_close_to_tell": 5}}, "PBEsol against r2SCAN": {"on_each_member's_sign": {"agree": 13, "disagree": 0, "too_close_to_tell": 1}, "on_each_pair's_order": {"agree": 88, "disagree": 1, "too_close_to_tell": 2}, "mean_difference": 0.0107, "mean_absolute_difference_as_percent_of_the_mean_size": 7.5, "mean_absolute_difference_in_changes_between_members_as_percent_of_their_mean_size": 4.6}, "RPBE against r2SCAN": {"on_each_member's_sign": {"agree": 12, "disagree": 0, "too_close_to_tell": 2}, "on_each_pair's_order": {"agree": 85, "disagree": 1, "too_close_to_tell": 5}, "mean_difference": 0.0198, "mean_absolute_difference_as_percent_of_the_mean_size": 14.8, "mean_absolute_difference_in_changes_between_members_as_percent_of_their_mean_size": 11.1}}}, {"quantity": "the segregation energy on the next site, 1.1 Å from the fault's middle, in eV", "methods_and_checks": ["Each energy is against a site far from the fault, and is negative where the fault binds the guest. r²SCAN relaxed a member in VASP 6.6.1, with plane waves and PAW, and any other functional is a single point on that structure, scaled to its own volume but for HSE06 and TASK. These segregation energies haven't been checked against measurements. Any checks and tests that are quoted were made in another program, our DFT code, on like cells. On six nonmagnetic solutes in metals, the two programs' segregation energies differed on average by 0.005 eV (6%) in r²SCAN, and 0.006 (9%) in PBEsol and RPBE."], "members": [{"member": "a vacancy of Al", "r2SCAN": -0.313, "PBEsol": -0.259, "RPBE": -0.233}, {"member": "Mg on a site of Al", "r2SCAN": -0.292, "PBEsol": -0.256, "RPBE": -0.238}, {"member": "Si on a site of Al", "r2SCAN": -0.009, "PBEsol": -0.034, "RPBE": -0.053}, {"member": "Sc on a site of Al", "r2SCAN": -1.38, "PBEsol": -1.279, "RPBE": -1.207}, {"member": "Ni on a site of Al", "r2SCAN": 0.081, "PBEsol": 0.127, "RPBE": 0.111}, {"member": "Cu on a site of Al", "r2SCAN": 0.135, "PBEsol": 0.158, "RPBE": 0.138}, {"member": "Ga on a site of Al", "r2SCAN": 0.077, "PBEsol": 0.057, "RPBE": 0.026}, {"member": "Ge on a site of Al", "r2SCAN": -0.045, "PBEsol": -0.078, "RPBE": -0.102}, {"member": "Nb on a site of Al", "r2SCAN": -1.47, "PBEsol": -1.317, "RPBE": -1.23}, {"member": "Mo on a site of Al", "r2SCAN": -1.047, "PBEsol": -0.933, "RPBE": -0.851}, {"member": "Ru on a site of Al", "r2SCAN": -0.326, "PBEsol": -0.256, "RPBE": -0.23}, {"member": "Pd on a site of Al", "r2SCAN": 0.099, "PBEsol": 0.134, "RPBE": 0.115}, {"member": "Ta on a site of Al", "r2SCAN": -1.44, "PBEsol": -1.291, "RPBE": -1.21}, {"member": "W on a site of Al", "r2SCAN": -1.02, "PBEsol": -0.913, "RPBE": -0.83}], "agreement": {"margin": 0.01, "all methods": {"on_each_member's_sign": {"agree": 13, "disagree": 0, "too_close_to_tell": 1}, "on_each_pair's_order": {"agree": 85, "disagree": 0, "too_close_to_tell": 6}}, "PBEsol against r2SCAN": {"on_each_member's_sign": {"agree": 13, "disagree": 0, "too_close_to_tell": 1}, "on_each_pair's_order": {"agree": 86, "disagree": 0, "too_close_to_tell": 5}, "mean_difference": 0.0579, "mean_absolute_difference_as_percent_of_the_mean_size": 12.5, "mean_absolute_difference_in_changes_between_members_as_percent_of_their_mean_size": 10.1}, "RPBE against r2SCAN": {"on_each_member's_sign": {"agree": 13, "disagree": 0, "too_close_to_tell": 1}, "on_each_pair's_order": {"agree": 85, "disagree": 0, "too_close_to_tell": 6}, "mean_difference": 0.0826, "mean_absolute_difference_as_percent_of_the_mean_size": 18.9, "mean_absolute_difference_in_changes_between_members_as_percent_of_their_mean_size": 17.7}}}]}